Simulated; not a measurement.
{"series": "Wet etching by HF with H₃O⁺, with 3 further water molecules: B–NHB(NH₂)₂, with NH₂ or OH on the centre", "what_changes": "the number of OH groups on the centre", "about": "These values are gathered from the members' own records, and the series may have further members that aren't given here. A pair of members is compared in the methods that have both. The methods disagree on it if two put it in opposite orders, each by more than any stated margin, and it's otherwise too close to tell if one is within that margin. Signs are counted likewise. A percentage is null where the mean size is within the margin. Agreement between methods doesn't show that they're right.", "quantities": [{"quantity": "the free-energy barrier at 25 °C, in kJ/mol, as the largest rise from the separate reactants, their complex or an intermediate", "methods_and_checks": ["Each cluster is a free molecule, whose name gives the bond that breaks after a dash, or as atoms 1 and 2 of its SMILES, and one step's rate isn't a film's etch rate. The functionals' values are def2-TZVPD single points by PySCF 2.15.1, in SMD water unless another continuum is named, on B3LYP-D4's structures, which a learned potential proposed, and with B3LYP-D4's vibrations. Any CCSD(T) is Psi4 1.11's DLPNO, with MP2's correction to the basis limit and ωB97M-V's solvation. The separate reactants are the cluster alone, and the etchant with its waters, each at 1 mol/L but for water, which is pure. Every method's barrier is along the path whose top is the lowest found by ωB97M-V, though it may start from a minimum beside that path, and every method's highest free energy is on that same path, which needn't be the lowest by the other methods. These calculations missed their check against measurements. ωB97M-V's barriers are 13 kJ/mol (17%) off on average for molecules in water, and order 49 of 53 clearly different pairs rightly, but its differences are about as far off as the measured ones are large. Against films' etch rates it's 27 kJ/mol (30%) off for Si, Ge and their compounds, and 44 (54%) too low for metals' oxides. It orders only 24 of 35 clear pairs of films rightly, and wrongly makes nitride faster than silica in dilute HF, and Ge slower than Si in H₂O₂.", "The etchant's parts start together, and the cost of bringing them together from a dilute bath is left out."]}, {"quantity": "the path's highest free energy above the separate reactants at 25 °C, in kJ/mol", "methods_and_checks": ["Each cluster is a free molecule, whose name gives the bond that breaks after a dash, or as atoms 1 and 2 of its SMILES, and one step's rate isn't a film's etch rate. The functionals' values are def2-TZVPD single points by PySCF 2.15.1, in SMD water unless another continuum is named, on B3LYP-D4's structures, which a learned potential proposed, and with B3LYP-D4's vibrations. Any CCSD(T) is Psi4 1.11's DLPNO, with MP2's correction to the basis limit and ωB97M-V's solvation. The separate reactants are the cluster alone, and the etchant with its waters, each at 1 mol/L but for water, which is pure. Every method's barrier is along the path whose top is the lowest found by ωB97M-V, though it may start from a minimum beside that path, and every method's highest free energy is on that same path, which needn't be the lowest by the other methods. These calculations missed their check against measurements. ωB97M-V's barriers are 13 kJ/mol (17%) off on average for molecules in water, and order 49 of 53 clearly different pairs rightly, but its differences are about as far off as the measured ones are large. Against films' etch rates it's 27 kJ/mol (30%) off for Si, Ge and their compounds, and 44 (54%) too low for metals' oxides. It orders only 24 of 35 clear pairs of films rightly, and wrongly makes nitride faster than silica in dilute HF, and Ge slower than Si in H₂O₂.", "The etchant's parts start together, and the cost of bringing them together from a dilute bath is left out."], "members": [{"member": "B(NH₂)₂–NHB(NH₂)₂", "ωB97M-V": -21.8, "PBE0-D3(BJ)": -15.1, "r²SCAN-D4": -20.1, "LC-ωPBE-D3(BJ)": -19.8, "ωB97M-V in C-PCM": -15.1}, {"member": "B(NH₂)(OH)–NHB(NH₂)₂", "ωB97M-V": -17.4, "PBE0-D3(BJ)": -11.5, "r²SCAN-D4": -17.2, "LC-ωPBE-D3(BJ)": -13.4, "ωB97M-V in C-PCM": -16.7}, {"member": "B(OH)₂–NHB(NH₂)₂", "ωB97M-V": 17.4, "PBE0-D3(BJ)": 23.0, "r²SCAN-D4": 15.9, "LC-ωPBE-D3(BJ)": 24.0, "ωB97M-V in C-PCM": 17.2}], "agreement": {"margin": 4.0, "all methods": {"on_each_member's_sign": {"agree": 3, "disagree": 0}, "on_each_pair's_order": {"agree": 2, "disagree": 0, "too_close_to_tell": 1}}, "PBE0-D3(BJ) against ωB97M-V": {"on_each_member's_sign": {"agree": 3, "disagree": 0}, "on_each_pair's_order": {"agree": 2, "disagree": 0, "too_close_to_tell": 1}, "mean_difference": 6.07, "mean_absolute_difference_as_percent_of_the_mean_size": 32.2, "mean_absolute_difference_in_changes_between_members_as_percent_of_their_mean_size": 2.8}, "r²SCAN-D4 against ωB97M-V": {"on_each_member's_sign": {"agree": 3, "disagree": 0}, "on_each_pair's_order": {"agree": 2, "disagree": 0, "too_close_to_tell": 1}, "mean_difference": 0.133, "mean_absolute_difference_as_percent_of_the_mean_size": 6.0, "mean_absolute_difference_in_changes_between_members_as_percent_of_their_mean_size": 8.2}, "LC-ωPBE-D3(BJ) against ωB97M-V": {"on_each_member's_sign": {"agree": 3, "disagree": 0}, "on_each_pair's_order": {"agree": 3, "disagree": 0}, "mean_difference": 4.2, "mean_absolute_difference_as_percent_of_the_mean_size": 22.3, "mean_absolute_difference_in_changes_between_members_as_percent_of_their_mean_size": 11.7}, "ωB97M-V in C-PCM against ωB97M-V": {"on_each_member's_sign": {"agree": 3, "disagree": 0}, "on_each_pair's_order": {"agree": 2, "disagree": 0, "too_close_to_tell": 1}, "mean_difference": 2.4, "mean_absolute_difference_as_percent_of_the_mean_size": 13.4, "mean_absolute_difference_in_changes_between_members_as_percent_of_their_mean_size": 17.6}}}]}